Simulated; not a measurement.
{"series": "Local modes of N on a site of O paired with another defect, in orthorhombic Si₂N₂O", "what_changes": "the partner, with the pair's charge", "about": "These values are gathered from the members' own records, and the series may have further members that aren't given here. A pair of members is compared in the methods that have both. The methods disagree on it if two put it in opposite orders, each by more than any stated margin, and it's otherwise too close to tell if one is within that margin. Signs are counted likewise. A percentage is null where the mean size is within the margin. Agreement between methods doesn't show that they're right.", "quantities": [{"quantity": "the harmonic wavenumber of the highest local vibrational mode of the defect's light atoms and their neighbours, in cm⁻¹", "methods_and_checks": ["Plane-wave PAW DFT in VASP, by finite displacements, in cells of 64 to 224 sites. Each method relaxes the defect itself, on one fixed lattice. A mode counts as local only outside the host's phonon bands, so a defect with none may still vibrate faster than one whose mode lies in a gap between them. Another method's value is for the mode that is highest in r²SCAN, though it may not be that method's own highest. It's r²SCAN's value times their ratio, which may be from a smaller cell or fewer k-points. A small v is a vacancy. For modes of heavier atoms, r²SCAN passed a check against 45 measured lines in semiconductors, with none in an oxide. It found no mode for one. Its harmonic values of the rest were 2.0% off on average and 9% at worst, and its changes between defects in one host were 8% off, with the right sign in 269 of the 270 that were over 3%. HSE06 was about 2% off, and PBEsol and RPBE 3 to 4% too low."], "members": [{"member": "N_O–v_O(+1)", "note": "In r²SCAN it lies 12% above the host's phonon bands. The light atom with the largest share is N (77%), which is nearest to Si at 1.61 Å and Si at 1.61 Å. Its form may be metastable in r²SCAN.", "r²SCAN": 1353.0, "HSE06": 1378.0, "PBEsol": 1312.0, "RPBE": 1292.0}, {"member": "N_O–v_O(-1)", "note": "In r²SCAN it lies 7% above the host's phonon bands. The light atom with the largest share is N (76%), which is nearest to Si at 1.62 Å and Si at 1.62 Å. Its form may be metastable in r²SCAN.", "r²SCAN": 1297.0, "HSE06": 1311.0, "PBEsol": 1258.0, "RPBE": 1245.0}, {"member": "N_O–N_O(+2)", "note": "In r²SCAN it lies 15% above the host's phonon bands. The light atom with the largest share is N (50%), which is nearest to N at 1.26 Å and Si at 1.95 Å.", "r²SCAN": 1393.0, "HSE06": 1568.0, "PBEsol": 1353.0, "RPBE": 1325.0}, {"member": "N_O–O_N(0)", "note": "In r²SCAN it lies 12% above the host's phonon bands. The light atom with the largest share is N (76%), which is nearest to Si at 1.59 Å and Si at 1.63 Å.", "r²SCAN": 1356.0, "HSE06": 1375.0, "PBEsol": 1321.0, "RPBE": 1304.0}, {"member": "F_O–N_O(0)", "note": "In r²SCAN it lies 10% above the host's phonon bands. The light atom with the largest share is N (76%), which is nearest to Si at 1.62 Å and Si at 1.62 Å.", "r²SCAN": 1326.0, "HSE06": 1344.0, "PBEsol": 1289.0, "RPBE": 1275.0}], "agreement": {"margin": 10.0, "all methods": {"on_each_member's_sign": {"agree": 5, "disagree": 0}, "on_each_pair's_order": {"agree": 9, "disagree": 0, "too_close_to_tell": 1}}, "HSE06 against r²SCAN": {"on_each_member's_sign": {"agree": 5, "disagree": 0}, "on_each_pair's_order": {"agree": 9, "disagree": 0, "too_close_to_tell": 1}, "mean_difference": 50.2, "mean_absolute_difference_as_percent_of_the_mean_size": 3.7, "mean_absolute_difference_in_changes_between_members_as_percent_of_their_mean_size": 148.2}, "PBEsol against r²SCAN": {"on_each_member's_sign": {"agree": 5, "disagree": 0}, "on_each_pair's_order": {"agree": 9, "disagree": 0, "too_close_to_tell": 1}, "mean_difference": -38.4, "mean_absolute_difference_as_percent_of_the_mean_size": 2.9, "mean_absolute_difference_in_changes_between_members_as_percent_of_their_mean_size": 6.8}, "RPBE against r²SCAN": {"on_each_member's_sign": {"agree": 5, "disagree": 0}, "on_each_pair's_order": {"agree": 9, "disagree": 0, "too_close_to_tell": 1}, "mean_difference": -56.8, "mean_absolute_difference_as_percent_of_the_mean_size": 4.2, "mean_absolute_difference_in_changes_between_members_as_percent_of_their_mean_size": 19.4}}}]}